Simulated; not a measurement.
{"series": "Reactions with NH3 in the gas: [3+2] addition, by its H–NH2, at a precursor's O", "what_changes": "the precursor, which may be a fragment of one or the product of its earlier exchanges, and may never have been made", "about": "These values are gathered from the members' own records, and the series may have further members that aren't given here. A pair of members is compared in the methods that have both. The methods disagree on it if two put it in opposite orders, each by more than any stated margin, and it's otherwise too close to tell if one is within that margin. Signs are counted likewise. A percentage is null where the mean size is within the margin. Agreement between methods doesn't show that they're right.", "quantities": [{"quantity": "the reaction's enthalpy at 298 K, in kJ/mol", "methods_and_checks": ["Single points in def2-TZVPD in PySCF, on ωB97X-D3(BJ) structures (or in a few cases ωB97X-V's) that the learned potential OrbMol-v2 proposed, with harmonic thermal terms. Each is one reaction of free molecules in the gas, which was listed by rule, and the pair may react faster in another way. Against measurements on small molecules, ωB97M-V missed three of our five marks. Its reaction enthalpies are off by 7 kJ/mol on average (8%) in 27 cases with no transition metal, which passed, and by 20 (24%) in 14 with one, which missed. Its 16 rates of abstraction are off threefold on average, which passed. Its 12 other rates are off twentyfold, and their changes between like cases by 106%, which missed. The worst are its only two of transition metals: Ti(NMe2)4 with NH3 is ten million times too slow, for no known reason, and Fe(CO)4 with H2, which changes spin, 20,000 times too fast. Its 20 activation energies are off by 7 kJ/mol (42%), which missed. In that order CCSD(T), which lacks that Ti case, is off by 6%, 16%, elevenfold, eightfold and 21%. Four more cases have no calculated rate. Nearly all the rates are of silanes and germanes, and none is of Mo, W, Ru, Rh or Ir, nor of an exchange between centres, a silylation, an addition to an oxo or a transfer of O."], "members": [{"member": "CrO2Cl2 + NH3 → Cr(NH2O)(OH)Cl2 (Cr(NH2O)(OH)Cl2 as a triplet)", "note": "Its own record has doubts.", "ωB97M-V": -103.3, "PW6B95-D3(BJ)": -87.6, "PBE0-D3(BJ)": -90.3, "r²SCAN-D4": 0.1}, {"member": "MoO2(acac)2 + NH3 → Mo(NH2O)(acac)2(OH) (acac is acetylacetonate, C5H7O2) (Mo(NH2O)(acac)2(OH) as a triplet)", "note": "Its own record has doubts.", "ωB97M-V": 144.9, "PW6B95-D3(BJ)": 166.8, "PBE0-D3(BJ)": 156.0, "r²SCAN-D4": 196.7}, {"member": "MoO2Br2 + NH3 → Mo(NH2O)(OH)Br2 (Mo(NH2O)(OH)Br2 as a triplet)", "note": "Its own record has doubts.", "ωB97M-V": 157.8, "PW6B95-D3(BJ)": 178.9, "PBE0-D3(BJ)": 169.7, "r²SCAN-D4": 217.3}, {"member": "MoO2Cl2 + NH3 → Mo(NH2O)(OH)Cl2 (Mo(NH2O)(OH)Cl2 as a triplet)", "note": "Its own record has doubts.", "ωB97M-V": 163.0, "PW6B95-D3(BJ)": 182.8, "PBE0-D3(BJ)": 174.3, "r²SCAN-D4": 221.9}, {"member": "MoO2I2 + NH3 → Mo(NH2O)(OH)I2 (Mo(NH2O)(OH)I2 as a triplet)", "note": "Its own record has doubts.", "ωB97M-V": 153.7, "PW6B95-D3(BJ)": 175.9, "PBE0-D3(BJ)": 166.0, "r²SCAN-D4": 212.7}, {"member": "OsO4 + NH3 → OsO2(NH2O)(OH)", "note": "Its own record has doubts.", "ωB97M-V": 48.2, "PW6B95-D3(BJ)": 81.7, "PBE0-D3(BJ)": 85.1, "r²SCAN-D4": 141.2}, {"member": "RuO4 + NH3 → RuO2(NH2O)(OH)", "note": "Its own record has doubts.", "ωB97M-V": -80.6, "PW6B95-D3(BJ)": -42.8, "PBE0-D3(BJ)": -36.9, "r²SCAN-D4": 36.2}, {"member": "WO2Cl2 + NH3 → W(NH2O)(OH)Cl2 (W(NH2O)(OH)Cl2 as a triplet)", "note": "Its own record has doubts.", "ωB97M-V": 253.4, "PW6B95-D3(BJ)": 273.4, "PBE0-D3(BJ)": 260.4, "r²SCAN-D4": 296.9}], "agreement": {"margin": 4.0, "all methods": {"on_each_member's_sign": {"agree": 6, "disagree": 1, "too_close_to_tell": 1}, "on_each_pair's_order": {"agree": 26, "disagree": 0, "too_close_to_tell": 2}}, "PW6B95-D3(BJ) against ωB97M-V": {"on_each_member's_sign": {"agree": 8, "disagree": 0}, "on_each_pair's_order": {"agree": 26, "disagree": 0, "too_close_to_tell": 2}, "mean_difference": 24.0, "mean_absolute_difference_as_percent_of_the_mean_size": 17.4, "mean_absolute_difference_in_changes_between_members_as_percent_of_their_mean_size": 5.7}, "PBE0-D3(BJ) against ωB97M-V": {"on_each_member's_sign": {"agree": 8, "disagree": 0}, "on_each_pair's_order": {"agree": 27, "disagree": 0, "too_close_to_tell": 1}, "mean_difference": 18.4, "mean_absolute_difference_as_percent_of_the_mean_size": 13.3, "mean_absolute_difference_in_changes_between_members_as_percent_of_their_mean_size": 9.7}, "r²SCAN-D4 against ωB97M-V": {"on_each_member's_sign": {"agree": 6, "disagree": 1, "too_close_to_tell": 1}, "on_each_pair's_order": {"agree": 28, "disagree": 0}, "mean_difference": 73.2, "mean_absolute_difference_as_percent_of_the_mean_size": 53.0, "mean_absolute_difference_in_changes_between_members_as_percent_of_their_mean_size": 21.6}}}, {"quantity": "the enthalpy of the fastest path's highest saddle over the free reactants at 298 K, in kJ/mol", "methods_and_checks": ["Single points in def2-TZVPD in PySCF, on ωB97X-D3(BJ) structures (or in a few cases ωB97X-V's) that the learned potential OrbMol-v2 proposed, with harmonic thermal terms. Each is one reaction of free molecules in the gas, which was listed by rule, and the pair may react faster in another way. Against measurements on small molecules, ωB97M-V missed three of our five marks. Its reaction enthalpies are off by 7 kJ/mol on average (8%) in 27 cases with no transition metal, which passed, and by 20 (24%) in 14 with one, which missed. Its 16 rates of abstraction are off threefold on average, which passed. Its 12 other rates are off twentyfold, and their changes between like cases by 106%, which missed. The worst are its only two of transition metals: Ti(NMe2)4 with NH3 is ten million times too slow, for no known reason, and Fe(CO)4 with H2, which changes spin, 20,000 times too fast. Its 20 activation energies are off by 7 kJ/mol (42%), which missed. In that order CCSD(T), which lacks that Ti case, is off by 6%, 16%, elevenfold, eightfold and 21%. Four more cases have no calculated rate. Nearly all the rates are of silanes and germanes, and none is of Mo, W, Ru, Rh or Ir, nor of an exchange between centres, a silylation, an addition to an oxo or a transfer of O."], "members": [{"member": "CrO2Cl2 + NH3 → Cr(NH2O)(OH)Cl2 (Cr(NH2O)(OH)Cl2 as a triplet)", "note": "Its own record has doubts.", "ωB97M-V": 76.9, "PW6B95-D3(BJ)": 79.6, "PBE0-D3(BJ)": 76.3, "r²SCAN-D4": 100.3}, {"member": "MoO2Br2 + NH3 → Mo(NH2O)(OH)Br2 (Mo(NH2O)(OH)Br2 as a triplet)", "note": "Its own record has doubts.", "ωB97M-V": 265.2, "PW6B95-D3(BJ)": 282.3, "PBE0-D3(BJ)": 266.8, "r²SCAN-D4": 309.3}, {"member": "MoO2I2 + NH3 → Mo(NH2O)(OH)I2 (Mo(NH2O)(OH)I2 as a triplet)", "note": "Its own record has doubts.", "ωB97M-V": 263.6, "PW6B95-D3(BJ)": 282.8, "PBE0-D3(BJ)": 265.9, "r²SCAN-D4": 306.2}, {"member": "OsO4 + NH3 → OsO2(NH2O)(OH)", "note": "Its own record has doubts.", "ωB97M-V": 153.9, "PW6B95-D3(BJ)": 151.7, "PBE0-D3(BJ)": 144.7, "r²SCAN-D4": 147.4}, {"member": "RuO4 + NH3 → RuO2(NH2O)(OH)", "note": "Its own record has doubts.", "ωB97M-V": 76.9, "PW6B95-D3(BJ)": 77.5, "PBE0-D3(BJ)": 73.8, "r²SCAN-D4": 82.0}], "agreement": {"margin": 4.0, "all methods": {"on_each_member's_sign": {"agree": 5, "disagree": 0}, "on_each_pair's_order": {"agree": 8, "disagree": 0, "too_close_to_tell": 2}}, "PW6B95-D3(BJ) against ωB97M-V": {"on_each_member's_sign": {"agree": 5, "disagree": 0}, "on_each_pair's_order": {"agree": 8, "disagree": 0, "too_close_to_tell": 2}, "mean_difference": 7.48, "mean_absolute_difference_as_percent_of_the_mean_size": 5.0, "mean_absolute_difference_in_changes_between_members_as_percent_of_their_mean_size": 10.5}, "PBE0-D3(BJ) against ωB97M-V": {"on_each_member's_sign": {"agree": 5, "disagree": 0}, "on_each_pair's_order": {"agree": 8, "disagree": 0, "too_close_to_tell": 2}, "mean_difference": -1.8, "mean_absolute_difference_as_percent_of_the_mean_size": 2.0, "mean_absolute_difference_in_changes_between_members_as_percent_of_their_mean_size": 4.9}, "r²SCAN-D4 against ωB97M-V": {"on_each_member's_sign": {"agree": 5, "disagree": 0}, "on_each_pair's_order": {"agree": 8, "disagree": 0, "too_close_to_tell": 2}, "mean_difference": 21.7, "mean_absolute_difference_as_percent_of_the_mean_size": 14.5, "mean_absolute_difference_in_changes_between_members_as_percent_of_their_mean_size": 24.6}}}]}